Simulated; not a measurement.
{"series": "Thermal ALD on Ru(10-15) with SiH4", "what_changes": "the metal's precursor", "about": "These values are gathered from the members' own records, and the series may have further members that aren't given here. A pair of members is compared in the methods that have both. The methods disagree on it if two put it in opposite orders, each by more than any stated margin, and it's otherwise too close to tell if one is within that margin. Signs are counted likewise. A percentage is null where the mean size is within the margin. Agreement between methods doesn't show that they're right.", "quantities": [{"quantity": "the lowest temperature at which the precursor by itself goes on depositing its metal, or a carbide, nitride, oxide or phosphide of it, in K", "methods_and_checks": ["Our own mean-field simulations of thermal ALD on one face of the film, every 25 °C from 50 to 650 °C, with rate constants from plane-wave DFT: rev-vdW-DF2's structures and vibrations, and each functional's single points. Doses are 10 Pa of the precursor for 2 s and 100 Pa of each co-reactant for 10 s. optB88-vdW is close kin to rev-vdW-DF2, and RPBE has no dispersion, which can give a molecule a false barrier to landing. The model has only the film's own surface and buries free carbon only where a quantity says so, so it can miss the decomposition that ends a real window. It assumes that by-products never return, so that an uphill cycle can run, that a dose of Si or B limits itself, and that just one layer of a compound film can react in a cycle, and mixes freely. It also assumes that H and a co-reactant's own species don't crowd the precursor's, though in DFT's layers they do. Many windows rest on that, so a note gives rev-vdW-DF2's value with shared crowding where it differs. Each cycle has its own list of steps, whose choice can change a carbon-bearing precursor's growth hundreds of times, and decide whether there is any. A full layer can jam, since a step's products need their whole size in it, which can give a false lack of growth. Growth can be very sensitive to those sizes: making one residue 7% smaller cut one cycle's a hundredfold, and giving fragments that differ only in H their own sizes, in place of one, moved some onsets by over 200 K, in several functionals alike. Growth counts as the film's where it's near its composition, the precursor doesn't go on depositing with its residues, and no one foreign solid stays favoured, with over one atom a nm² of its foreign elements on the face, through all the doses (in unlimited growth, the precursor's) of the last cycle, or of most of the last ones where they swing. One usually is after some dose, so a real film may be impure. Growth doesn't count as self-limited where a longer dose of the precursor, or of a co-reactant with Al or Zn, was found to raise the deposit steeply, to several layers. All four functionals put every checked deposition from a halide, a carbonyl or RuO4 too far uphill, by about half of its enthalpy's mean size, so a lack of growth, or etching, may be false even where they agree. This model missed our pass mark against published processes (70% of each outcome right, and temperatures within 50 K, better than guessing their median and 75% in order). So did an earlier version, whose cases guided its changes. It ran at its own doses, on flat faces, and is fitted to no case, but wasn't built blind to any. Growth counted, self-limited or not, at any temperature that the paper tried, unless one foreign solid stayed favoured. The figures are rev-vdW-DF2's. Its new cases are too few for a pass. Of 6 processes that grew the metal, it grew it in 3, but all of those are just old cases with one more dose. In 6 that grew an oxide or a nitride, it grew no metal, but nothing else either. For 7 precursors, its temperatures of decomposition were a mean 219 K from the published ones (42% of the absolute temperature; +162 K with its sign), or 120 K (23%; +40 K) if their carbon can become graphite, against 85 K for guessing their median. Many of the published ones are only upper bounds, and one is disputed. On the old cases, which are no test of the changes, it grew the metal in 19 of the 24 that did (RPBE in 4, and rev-vdW-DF2 in 2 if every adsorbate crowds every other), and wrongly in 3 of the 11 that didn't. It was off by 78 K (16%; +58 K) in 18 lowest reported temperatures of growth, against 47 K for guessing, and by 267 K (50%; +255 K) in 8 of decomposition, or 126 K (24%; +37 K) with graphite, against 86 K. Temperatures outside 50 to 650 °C count as those ends, and without graphite 9 of the 15 precursors didn't decompose below 650 °C. Most of the processes that grew the metal burn the ligands of Ru, Rh or Ir, and none confirms the model's growth from a chloride, or of a silicide or an aluminide. The model also missed our pass mark on published processes for Co, Cu, Ni, Pt, W and four nitrides, with no silicide or aluminide among them. They were listed beforehand, but the model was then changed after runs on closely related cycles, and a few weren't calculated. In rev-vdW-DF2 it grew the metal in 13 of 15 that did (7 if every adsorbate crowds every other, and 4 in RPBE), though two of those were only a Cu precursor's own decomposition. The count stayed at 13 until more of nitrogen's steps were added, which made it 14, but that came after these results had been seen, so the gain is no test. It grew the metal in just 2 of 12 more that had been set aside as poorer tests. It grew a conducting nitride in 2 of 10 that did, and only from 450 °C. Of 28 that gave an oxide, another nitride or nothing, it wrongly grew the conductor in 11 (4 with that crowding), and nothing in 14. With O₂ or O₃ as the only co-reactant, all 12 processes of Co, Cu, Ni and W really gave oxides, but it gave the metal in 7. It was off by a mean 122 K (23% of the absolute temperature; +89 K with its sign) in 11 lowest reported temperatures of growth, most of all on the nitrides, against 79 K for guessing their median. In 11 temperatures of decomposition, many only bounds and none on Cu or Ni, it was off by 264 K (51%; +264 K), or 135 K (26%; +84 K) with graphite, against 66 K. Those figures count as 650 °C the 2 that didn't grow below that, and the 7 that didn't decompose (1 with graphite)."], "members": [{"member": "Ru(Me-amd)2(CO)2", "note": "No temperature can be given in rev-vdW-DF2, r²SCAN+rVV10 and optB88-vdW. With shared crowding, 348 K. In the model all sites are alike, and each fragment and top has the best place that was found, so on this face every site can act as the step's edge, and the terraces have no paths of their own. As the precursor lands, a ligand already lets go of much of its hold on the metal, so its binding includes that, and its first barriers aren't those of the whole molecule. Whether a search finds such a form is partly chance, and can make similar precursors' binding differ by over 2 eV. The precursor's carbon has no sink in the model's main runs, so any that stays shuts the face, and limits the growth by assumption. A lack of deposition by the precursor alone, or a window's upper end, is therefore no sign that it's stable. In the other limit, if its carbon can also become graphite with no barrier, which may be too easy, the precursor alone first goes on depositing at 125 °C in rev-vdW-DF2. Only bare C atoms and chains become graphite, so any other fragments can jam the face, and delay that by over 100 K.", "RPBE": 398.0}, {"member": "Ru(acac)2(CO)2", "note": "No temperature can be given in rev-vdW-DF2, r²SCAN+rVV10, optB88-vdW and RPBE. In the model all sites are alike, and each fragment and top has the best place that was found, so on this face every site can act as the step's edge, and the terraces have no paths of their own. The precursor's carbon has no sink in the model's main runs, so any that stays shuts the face, and limits the growth by assumption. A lack of deposition by the precursor alone, or a window's upper end, is therefore no sign that it's stable. In the other limit, if its carbon can also become graphite with no barrier, which may be too easy, the precursor alone first goes on depositing at 250 °C in rev-vdW-DF2. Only bare C atoms and chains become graphite, so any other fragments can jam the face, and delay that by over 100 K."}, {"member": "Ru(acac)3", "note": "No temperature can be given in rev-vdW-DF2, r²SCAN+rVV10, optB88-vdW and RPBE. In the model all sites are alike, and each fragment and top has the best place that was found, so on this face every site can act as the step's edge, and the terraces have no paths of their own. As the precursor lands, a ligand already lets go of much of its hold on the metal, so its binding includes that, and its first barriers aren't those of the whole molecule. Whether a search finds such a form is partly chance, and can make similar precursors' binding differ by over 2 eV. The precursor's carbon has no sink in the model's main runs, so any that stays shuts the face, and limits the growth by assumption. A lack of deposition by the precursor alone, or a window's upper end, is therefore no sign that it's stable. In the other limit, if its carbon can also become graphite with no barrier, which may be too easy, the precursor alone first goes on depositing at 250 °C in rev-vdW-DF2. Only bare C atoms and chains become graphite, so any other fragments can jam the face, and delay that by over 100 K."}, {"member": "RuO4", "note": "None up to 923 K in RPBE. In the model all sites are alike, and each fragment and top has the best place that was found, so on this face every site can act as the step's edge, and the terraces have no paths of their own. RuO3 leaves as fast as its vapour pressure in the model allows at 425 to 650 °C in rev-vdW-DF2; 625 to 650 °C in r²SCAN+rVV10; 450 to 650 °C in optB88-vdW. That rate is an upper bound, and the pressure can be several powers of ten off, so any etching, onset or end of growth there is unsure. In rev-vdW-DF2 at 50 to 625 °C the cycles leave over 1.5 units of adsorbed oxide on each nm². It's crowded by its footprint, a rough rule on which the growth can depend strongly.", "rev-vdW-DF2": 648.0, "r²SCAN+rVV10": 698.0, "optB88-vdW": 648.0}]}, {"quantity": "the lowest temperature at which one dose of the precursor by itself leaves a C atom a nm² in broken ligands, in K", "methods_and_checks": ["Our own mean-field simulations of thermal ALD on one face of the film, every 25 °C from 50 to 650 °C, with rate constants from plane-wave DFT: rev-vdW-DF2's structures and vibrations, and each functional's single points. Doses are 10 Pa of the precursor for 2 s and 100 Pa of each co-reactant for 10 s. optB88-vdW is close kin to rev-vdW-DF2, and RPBE has no dispersion, which can give a molecule a false barrier to landing. The model has only the film's own surface and buries free carbon only where a quantity says so, so it can miss the decomposition that ends a real window. It assumes that by-products never return, so that an uphill cycle can run, that a dose of Si or B limits itself, and that just one layer of a compound film can react in a cycle, and mixes freely. It also assumes that H and a co-reactant's own species don't crowd the precursor's, though in DFT's layers they do. Many windows rest on that, so a note gives rev-vdW-DF2's value with shared crowding where it differs. Each cycle has its own list of steps, whose choice can change a carbon-bearing precursor's growth hundreds of times, and decide whether there is any. A full layer can jam, since a step's products need their whole size in it, which can give a false lack of growth. Growth can be very sensitive to those sizes: making one residue 7% smaller cut one cycle's a hundredfold, and giving fragments that differ only in H their own sizes, in place of one, moved some onsets by over 200 K, in several functionals alike. Growth counts as the film's where it's near its composition, the precursor doesn't go on depositing with its residues, and no one foreign solid stays favoured, with over one atom a nm² of its foreign elements on the face, through all the doses (in unlimited growth, the precursor's) of the last cycle, or of most of the last ones where they swing. One usually is after some dose, so a real film may be impure. Growth doesn't count as self-limited where a longer dose of the precursor, or of a co-reactant with Al or Zn, was found to raise the deposit steeply, to several layers. All four functionals put every checked deposition from a halide, a carbonyl or RuO4 too far uphill, by about half of its enthalpy's mean size, so a lack of growth, or etching, may be false even where they agree. This model missed our pass mark against published processes (70% of each outcome right, and temperatures within 50 K, better than guessing their median and 75% in order). So did an earlier version, whose cases guided its changes. It ran at its own doses, on flat faces, and is fitted to no case, but wasn't built blind to any. Growth counted, self-limited or not, at any temperature that the paper tried, unless one foreign solid stayed favoured. The figures are rev-vdW-DF2's. Its new cases are too few for a pass. Of 6 processes that grew the metal, it grew it in 3, but all of those are just old cases with one more dose. In 6 that grew an oxide or a nitride, it grew no metal, but nothing else either. For 7 precursors, its temperatures of decomposition were a mean 219 K from the published ones (42% of the absolute temperature; +162 K with its sign), or 120 K (23%; +40 K) if their carbon can become graphite, against 85 K for guessing their median. Many of the published ones are only upper bounds, and one is disputed. On the old cases, which are no test of the changes, it grew the metal in 19 of the 24 that did (RPBE in 4, and rev-vdW-DF2 in 2 if every adsorbate crowds every other), and wrongly in 3 of the 11 that didn't. It was off by 78 K (16%; +58 K) in 18 lowest reported temperatures of growth, against 47 K for guessing, and by 267 K (50%; +255 K) in 8 of decomposition, or 126 K (24%; +37 K) with graphite, against 86 K. Temperatures outside 50 to 650 °C count as those ends, and without graphite 9 of the 15 precursors didn't decompose below 650 °C. Most of the processes that grew the metal burn the ligands of Ru, Rh or Ir, and none confirms the model's growth from a chloride, or of a silicide or an aluminide. The model also missed our pass mark on published processes for Co, Cu, Ni, Pt, W and four nitrides, with no silicide or aluminide among them. They were listed beforehand, but the model was then changed after runs on closely related cycles, and a few weren't calculated. In rev-vdW-DF2 it grew the metal in 13 of 15 that did (7 if every adsorbate crowds every other, and 4 in RPBE), though two of those were only a Cu precursor's own decomposition. The count stayed at 13 until more of nitrogen's steps were added, which made it 14, but that came after these results had been seen, so the gain is no test. It grew the metal in just 2 of 12 more that had been set aside as poorer tests. It grew a conducting nitride in 2 of 10 that did, and only from 450 °C. Of 28 that gave an oxide, another nitride or nothing, it wrongly grew the conductor in 11 (4 with that crowding), and nothing in 14. With O₂ or O₃ as the only co-reactant, all 12 processes of Co, Cu, Ni and W really gave oxides, but it gave the metal in 7. It was off by a mean 122 K (23% of the absolute temperature; +89 K with its sign) in 11 lowest reported temperatures of growth, most of all on the nitrides, against 79 K for guessing their median. In 11 temperatures of decomposition, many only bounds and none on Cu or Ni, it was off by 264 K (51%; +264 K), or 135 K (26%; +84 K) with graphite, against 66 K. Those figures count as 650 °C the 2 that didn't grow below that, and the 7 that didn't decompose (1 with graphite)."], "members": [{"member": "Ru(Me-amd)2(CO)2", "note": "Perhaps lower in rev-vdW-DF2, r²SCAN+rVV10, optB88-vdW and RPBE. In the model all sites are alike, and each fragment and top has the best place that was found, so on this face every site can act as the step's edge, and the terraces have no paths of their own. As the precursor lands, a ligand already lets go of much of its hold on the metal, so its binding includes that, and its first barriers aren't those of the whole molecule. Whether a search finds such a form is partly chance, and can make similar precursors' binding differ by over 2 eV. The precursor's carbon has no sink in the model's main runs, so any that stays shuts the face, and limits the growth by assumption. A lack of deposition by the precursor alone, or a window's upper end, is therefore no sign that it's stable. In the other limit, if its carbon can also become graphite with no barrier, which may be too easy, the precursor alone first goes on depositing at 125 °C in rev-vdW-DF2. Only bare C atoms and chains become graphite, so any other fragments can jam the face, and delay that by over 100 K.", "rev-vdW-DF2": 323.0, "r²SCAN+rVV10": 323.0, "optB88-vdW": 323.0, "RPBE": 323.0}, {"member": "Ru(acac)2(CO)2", "note": "Perhaps lower in rev-vdW-DF2, r²SCAN+rVV10, optB88-vdW and RPBE. In the model all sites are alike, and each fragment and top has the best place that was found, so on this face every site can act as the step's edge, and the terraces have no paths of their own. The precursor's carbon has no sink in the model's main runs, so any that stays shuts the face, and limits the growth by assumption. A lack of deposition by the precursor alone, or a window's upper end, is therefore no sign that it's stable. In the other limit, if its carbon can also become graphite with no barrier, which may be too easy, the precursor alone first goes on depositing at 250 °C in rev-vdW-DF2. Only bare C atoms and chains become graphite, so any other fragments can jam the face, and delay that by over 100 K.", "rev-vdW-DF2": 323.0, "r²SCAN+rVV10": 323.0, "optB88-vdW": 323.0, "RPBE": 323.0}, {"member": "Ru(acac)3", "note": "Perhaps lower in rev-vdW-DF2, r²SCAN+rVV10, optB88-vdW and RPBE. In the model all sites are alike, and each fragment and top has the best place that was found, so on this face every site can act as the step's edge, and the terraces have no paths of their own. As the precursor lands, a ligand already lets go of much of its hold on the metal, so its binding includes that, and its first barriers aren't those of the whole molecule. Whether a search finds such a form is partly chance, and can make similar precursors' binding differ by over 2 eV. The precursor's carbon has no sink in the model's main runs, so any that stays shuts the face, and limits the growth by assumption. A lack of deposition by the precursor alone, or a window's upper end, is therefore no sign that it's stable. In the other limit, if its carbon can also become graphite with no barrier, which may be too easy, the precursor alone first goes on depositing at 250 °C in rev-vdW-DF2. Only bare C atoms and chains become graphite, so any other fragments can jam the face, and delay that by over 100 K.", "rev-vdW-DF2": 323.0, "r²SCAN+rVV10": 323.0, "optB88-vdW": 323.0, "RPBE": 323.0}], "agreement": {"margin": 25.0, "all methods but RPBE": {"on_each_member's_sign": {"agree": 3, "disagree": 0}, "on_each_pair's_order": {"agree": 0, "disagree": 0, "too_close_to_tell": 3}}, "all methods": {"on_each_member's_sign": {"agree": 3, "disagree": 0}, "on_each_pair's_order": {"agree": 0, "disagree": 0, "too_close_to_tell": 3}}, "r²SCAN+rVV10 against rev-vdW-DF2": {"on_each_member's_sign": {"agree": 3, "disagree": 0}, "on_each_pair's_order": {"agree": 0, "disagree": 0, "too_close_to_tell": 3}, "mean_difference": 0.0, "mean_absolute_difference_as_percent_of_the_mean_size": 0.0, "mean_absolute_difference_in_changes_between_members_as_percent_of_their_mean_size": null}, "optB88-vdW against rev-vdW-DF2": {"on_each_member's_sign": {"agree": 3, "disagree": 0}, "on_each_pair's_order": {"agree": 0, "disagree": 0, "too_close_to_tell": 3}, "mean_difference": 0.0, "mean_absolute_difference_as_percent_of_the_mean_size": 0.0, "mean_absolute_difference_in_changes_between_members_as_percent_of_their_mean_size": null}, "RPBE against rev-vdW-DF2": {"on_each_member's_sign": {"agree": 3, "disagree": 0}, "on_each_pair's_order": {"agree": 0, "disagree": 0, "too_close_to_tell": 3}, "mean_difference": 0.0, "mean_absolute_difference_as_percent_of_the_mean_size": 0.0, "mean_absolute_difference_in_changes_between_members_as_percent_of_their_mean_size": null}}}, {"quantity": "the lowest temperature at which the precursor by itself goes on depositing if its carbon can also become graphite with no barrier, in K", "methods_and_checks": ["Our own mean-field simulations of thermal ALD on one face of the film, every 25 °C from 50 to 650 °C, with rate constants from plane-wave DFT: rev-vdW-DF2's structures and vibrations, and each functional's single points. Doses are 10 Pa of the precursor for 2 s and 100 Pa of each co-reactant for 10 s. optB88-vdW is close kin to rev-vdW-DF2, and RPBE has no dispersion, which can give a molecule a false barrier to landing. The model has only the film's own surface and buries free carbon only where a quantity says so, so it can miss the decomposition that ends a real window. It assumes that by-products never return, so that an uphill cycle can run, that a dose of Si or B limits itself, and that just one layer of a compound film can react in a cycle, and mixes freely. It also assumes that H and a co-reactant's own species don't crowd the precursor's, though in DFT's layers they do. Many windows rest on that, so a note gives rev-vdW-DF2's value with shared crowding where it differs. Each cycle has its own list of steps, whose choice can change a carbon-bearing precursor's growth hundreds of times, and decide whether there is any. A full layer can jam, since a step's products need their whole size in it, which can give a false lack of growth. Growth can be very sensitive to those sizes: making one residue 7% smaller cut one cycle's a hundredfold, and giving fragments that differ only in H their own sizes, in place of one, moved some onsets by over 200 K, in several functionals alike. Growth counts as the film's where it's near its composition, the precursor doesn't go on depositing with its residues, and no one foreign solid stays favoured, with over one atom a nm² of its foreign elements on the face, through all the doses (in unlimited growth, the precursor's) of the last cycle, or of most of the last ones where they swing. One usually is after some dose, so a real film may be impure. Growth doesn't count as self-limited where a longer dose of the precursor, or of a co-reactant with Al or Zn, was found to raise the deposit steeply, to several layers. All four functionals put every checked deposition from a halide, a carbonyl or RuO4 too far uphill, by about half of its enthalpy's mean size, so a lack of growth, or etching, may be false even where they agree. This model missed our pass mark against published processes (70% of each outcome right, and temperatures within 50 K, better than guessing their median and 75% in order). So did an earlier version, whose cases guided its changes. It ran at its own doses, on flat faces, and is fitted to no case, but wasn't built blind to any. Growth counted, self-limited or not, at any temperature that the paper tried, unless one foreign solid stayed favoured. The figures are rev-vdW-DF2's. Its new cases are too few for a pass. Of 6 processes that grew the metal, it grew it in 3, but all of those are just old cases with one more dose. In 6 that grew an oxide or a nitride, it grew no metal, but nothing else either. For 7 precursors, its temperatures of decomposition were a mean 219 K from the published ones (42% of the absolute temperature; +162 K with its sign), or 120 K (23%; +40 K) if their carbon can become graphite, against 85 K for guessing their median. Many of the published ones are only upper bounds, and one is disputed. On the old cases, which are no test of the changes, it grew the metal in 19 of the 24 that did (RPBE in 4, and rev-vdW-DF2 in 2 if every adsorbate crowds every other), and wrongly in 3 of the 11 that didn't. It was off by 78 K (16%; +58 K) in 18 lowest reported temperatures of growth, against 47 K for guessing, and by 267 K (50%; +255 K) in 8 of decomposition, or 126 K (24%; +37 K) with graphite, against 86 K. Temperatures outside 50 to 650 °C count as those ends, and without graphite 9 of the 15 precursors didn't decompose below 650 °C. Most of the processes that grew the metal burn the ligands of Ru, Rh or Ir, and none confirms the model's growth from a chloride, or of a silicide or an aluminide. The model also missed our pass mark on published processes for Co, Cu, Ni, Pt, W and four nitrides, with no silicide or aluminide among them. They were listed beforehand, but the model was then changed after runs on closely related cycles, and a few weren't calculated. In rev-vdW-DF2 it grew the metal in 13 of 15 that did (7 if every adsorbate crowds every other, and 4 in RPBE), though two of those were only a Cu precursor's own decomposition. The count stayed at 13 until more of nitrogen's steps were added, which made it 14, but that came after these results had been seen, so the gain is no test. It grew the metal in just 2 of 12 more that had been set aside as poorer tests. It grew a conducting nitride in 2 of 10 that did, and only from 450 °C. Of 28 that gave an oxide, another nitride or nothing, it wrongly grew the conductor in 11 (4 with that crowding), and nothing in 14. With O₂ or O₃ as the only co-reactant, all 12 processes of Co, Cu, Ni and W really gave oxides, but it gave the metal in 7. It was off by a mean 122 K (23% of the absolute temperature; +89 K with its sign) in 11 lowest reported temperatures of growth, most of all on the nitrides, against 79 K for guessing their median. In 11 temperatures of decomposition, many only bounds and none on Cu or Ni, it was off by 264 K (51%; +264 K), or 135 K (26%; +84 K) with graphite, against 66 K. Those figures count as 650 °C the 2 that didn't grow below that, and the 7 that didn't decompose (1 with graphite)."], "members": [{"member": "Ru(Me-amd)2(CO)2", "note": "With shared crowding, 348 K. In the model all sites are alike, and each fragment and top has the best place that was found, so on this face every site can act as the step's edge, and the terraces have no paths of their own. As the precursor lands, a ligand already lets go of much of its hold on the metal, so its binding includes that, and its first barriers aren't those of the whole molecule. Whether a search finds such a form is partly chance, and can make similar precursors' binding differ by over 2 eV. The precursor's carbon has no sink in the model's main runs, so any that stays shuts the face, and limits the growth by assumption. A lack of deposition by the precursor alone, or a window's upper end, is therefore no sign that it's stable. In the other limit, if its carbon can also become graphite with no barrier, which may be too easy, the precursor alone first goes on depositing at 125 °C in rev-vdW-DF2. Only bare C atoms and chains become graphite, so any other fragments can jam the face, and delay that by over 100 K.", "rev-vdW-DF2": 398.0, "r²SCAN+rVV10": 423.0, "optB88-vdW": 448.0, "RPBE": 398.0}, {"member": "Ru(acac)2(CO)2", "note": "No temperature can be given in RPBE. With shared crowding, 548 K. In the model all sites are alike, and each fragment and top has the best place that was found, so on this face every site can act as the step's edge, and the terraces have no paths of their own. The precursor's carbon has no sink in the model's main runs, so any that stays shuts the face, and limits the growth by assumption. A lack of deposition by the precursor alone, or a window's upper end, is therefore no sign that it's stable. In the other limit, if its carbon can also become graphite with no barrier, which may be too easy, the precursor alone first goes on depositing at 250 °C in rev-vdW-DF2. Only bare C atoms and chains become graphite, so any other fragments can jam the face, and delay that by over 100 K.", "rev-vdW-DF2": 523.0, "r²SCAN+rVV10": 548.0, "optB88-vdW": 523.0}, {"member": "Ru(acac)3", "note": "No temperature can be given in RPBE. With shared crowding, 548 K. In the model all sites are alike, and each fragment and top has the best place that was found, so on this face every site can act as the step's edge, and the terraces have no paths of their own. As the precursor lands, a ligand already lets go of much of its hold on the metal, so its binding includes that, and its first barriers aren't those of the whole molecule. Whether a search finds such a form is partly chance, and can make similar precursors' binding differ by over 2 eV. The precursor's carbon has no sink in the model's main runs, so any that stays shuts the face, and limits the growth by assumption. A lack of deposition by the precursor alone, or a window's upper end, is therefore no sign that it's stable. In the other limit, if its carbon can also become graphite with no barrier, which may be too easy, the precursor alone first goes on depositing at 250 °C in rev-vdW-DF2. Only bare C atoms and chains become graphite, so any other fragments can jam the face, and delay that by over 100 K.", "rev-vdW-DF2": 523.0, "r²SCAN+rVV10": 548.0, "optB88-vdW": 523.0}], "agreement": {"margin": 25.0, "all methods but RPBE": {"on_each_member's_sign": {"agree": 3, "disagree": 0}, "on_each_pair's_order": {"agree": 2, "disagree": 0, "too_close_to_tell": 1}}, "all methods": {"on_each_member's_sign": {"agree": 3, "disagree": 0}, "on_each_pair's_order": {"agree": 2, "disagree": 0, "too_close_to_tell": 1}}, "r²SCAN+rVV10 against rev-vdW-DF2": {"on_each_member's_sign": {"agree": 3, "disagree": 0}, "on_each_pair's_order": {"agree": 2, "disagree": 0, "too_close_to_tell": 1}, "mean_difference": 25.0, "mean_absolute_difference_as_percent_of_the_mean_size": 5.2, "mean_absolute_difference_in_changes_between_members_as_percent_of_their_mean_size": 0.0}, "optB88-vdW against rev-vdW-DF2": {"on_each_member's_sign": {"agree": 3, "disagree": 0}, "on_each_pair's_order": {"agree": 2, "disagree": 0, "too_close_to_tell": 1}, "mean_difference": 16.7, "mean_absolute_difference_as_percent_of_the_mean_size": 3.5, "mean_absolute_difference_in_changes_between_members_as_percent_of_their_mean_size": 40.0}}}, {"quantity": "the width of the film's window of self-limited growth up to 400 °C, in K (25 for each temperature in it)", "methods_and_checks": ["Our own mean-field simulations of thermal ALD on one face of the film, every 25 °C from 50 to 650 °C, with rate constants from plane-wave DFT: rev-vdW-DF2's structures and vibrations, and each functional's single points. Doses are 10 Pa of the precursor for 2 s and 100 Pa of each co-reactant for 10 s. optB88-vdW is close kin to rev-vdW-DF2, and RPBE has no dispersion, which can give a molecule a false barrier to landing. The model has only the film's own surface and buries free carbon only where a quantity says so, so it can miss the decomposition that ends a real window. It assumes that by-products never return, so that an uphill cycle can run, that a dose of Si or B limits itself, and that just one layer of a compound film can react in a cycle, and mixes freely. It also assumes that H and a co-reactant's own species don't crowd the precursor's, though in DFT's layers they do. Many windows rest on that, so a note gives rev-vdW-DF2's value with shared crowding where it differs. Each cycle has its own list of steps, whose choice can change a carbon-bearing precursor's growth hundreds of times, and decide whether there is any. A full layer can jam, since a step's products need their whole size in it, which can give a false lack of growth. Growth can be very sensitive to those sizes: making one residue 7% smaller cut one cycle's a hundredfold, and giving fragments that differ only in H their own sizes, in place of one, moved some onsets by over 200 K, in several functionals alike. Growth counts as the film's where it's near its composition, the precursor doesn't go on depositing with its residues, and no one foreign solid stays favoured, with over one atom a nm² of its foreign elements on the face, through all the doses (in unlimited growth, the precursor's) of the last cycle, or of most of the last ones where they swing. One usually is after some dose, so a real film may be impure. Growth doesn't count as self-limited where a longer dose of the precursor, or of a co-reactant with Al or Zn, was found to raise the deposit steeply, to several layers. All four functionals put every checked deposition from a halide, a carbonyl or RuO4 too far uphill, by about half of its enthalpy's mean size, so a lack of growth, or etching, may be false even where they agree. This model missed our pass mark against published processes (70% of each outcome right, and temperatures within 50 K, better than guessing their median and 75% in order). So did an earlier version, whose cases guided its changes. It ran at its own doses, on flat faces, and is fitted to no case, but wasn't built blind to any. Growth counted, self-limited or not, at any temperature that the paper tried, unless one foreign solid stayed favoured. The figures are rev-vdW-DF2's. Its new cases are too few for a pass. Of 6 processes that grew the metal, it grew it in 3, but all of those are just old cases with one more dose. In 6 that grew an oxide or a nitride, it grew no metal, but nothing else either. For 7 precursors, its temperatures of decomposition were a mean 219 K from the published ones (42% of the absolute temperature; +162 K with its sign), or 120 K (23%; +40 K) if their carbon can become graphite, against 85 K for guessing their median. Many of the published ones are only upper bounds, and one is disputed. On the old cases, which are no test of the changes, it grew the metal in 19 of the 24 that did (RPBE in 4, and rev-vdW-DF2 in 2 if every adsorbate crowds every other), and wrongly in 3 of the 11 that didn't. It was off by 78 K (16%; +58 K) in 18 lowest reported temperatures of growth, against 47 K for guessing, and by 267 K (50%; +255 K) in 8 of decomposition, or 126 K (24%; +37 K) with graphite, against 86 K. Temperatures outside 50 to 650 °C count as those ends, and without graphite 9 of the 15 precursors didn't decompose below 650 °C. Most of the processes that grew the metal burn the ligands of Ru, Rh or Ir, and none confirms the model's growth from a chloride, or of a silicide or an aluminide. The model also missed our pass mark on published processes for Co, Cu, Ni, Pt, W and four nitrides, with no silicide or aluminide among them. They were listed beforehand, but the model was then changed after runs on closely related cycles, and a few weren't calculated. In rev-vdW-DF2 it grew the metal in 13 of 15 that did (7 if every adsorbate crowds every other, and 4 in RPBE), though two of those were only a Cu precursor's own decomposition. The count stayed at 13 until more of nitrogen's steps were added, which made it 14, but that came after these results had been seen, so the gain is no test. It grew the metal in just 2 of 12 more that had been set aside as poorer tests. It grew a conducting nitride in 2 of 10 that did, and only from 450 °C. Of 28 that gave an oxide, another nitride or nothing, it wrongly grew the conductor in 11 (4 with that crowding), and nothing in 14. With O₂ or O₃ as the only co-reactant, all 12 processes of Co, Cu, Ni and W really gave oxides, but it gave the metal in 7. It was off by a mean 122 K (23% of the absolute temperature; +89 K with its sign) in 11 lowest reported temperatures of growth, most of all on the nitrides, against 79 K for guessing their median. In 11 temperatures of decomposition, many only bounds and none on Cu or Ni, it was off by 264 K (51%; +264 K), or 135 K (26%; +84 K) with graphite, against 66 K. Those figures count as 650 °C the 2 that didn't grow below that, and the 7 that didn't decompose (1 with graphite)."], "members": [{"member": "Ru(Me-amd)2(CO)2", "note": "In the model all sites are alike, and each fragment and top has the best place that was found, so on this face every site can act as the step's edge, and the terraces have no paths of their own. As the precursor lands, a ligand already lets go of much of its hold on the metal, so its binding includes that, and its first barriers aren't those of the whole molecule. Whether a search finds such a form is partly chance, and can make similar precursors' binding differ by over 2 eV. The precursor's carbon has no sink in the model's main runs, so any that stays shuts the face, and limits the growth by assumption. A lack of deposition by the precursor alone, or a window's upper end, is therefore no sign that it's stable. In the other limit, if its carbon can also become graphite with no barrier, which may be too easy, the precursor alone first goes on depositing at 125 °C in rev-vdW-DF2. Only bare C atoms and chains become graphite, so any other fragments can jam the face, and delay that by over 100 K. Growth counts as self-limited at 100 to 125 °C in optB88-vdW; 300 to 325 °C in RPBE, though it's unlimited at a lower temperature. Only thresholds tell the two apart, so it may still rise in step with the dose. At 100 to 125 °C in optB88-vdW the cycles don't settle, but swing, and their mean is given. Such swings need the model's uniform layer, and may not be real. Near or below the simulated amounts of Si*, DFT's layers rebuild the face or react, so their saturation is unsure, and a real face may go on reacting.", "rev-vdW-DF2": 0.0, "r²SCAN+rVV10": 0.0, "optB88-vdW": 0.0, "RPBE": 0.0}, {"member": "Ru(acac)2(CO)2", "note": "In the model all sites are alike, and each fragment and top has the best place that was found, so on this face every site can act as the step's edge, and the terraces have no paths of their own. The precursor's carbon has no sink in the model's main runs, so any that stays shuts the face, and limits the growth by assumption. A lack of deposition by the precursor alone, or a window's upper end, is therefore no sign that it's stable. In the other limit, if its carbon can also become graphite with no barrier, which may be too easy, the precursor alone first goes on depositing at 250 °C in rev-vdW-DF2. Only bare C atoms and chains become graphite, so any other fragments can jam the face, and delay that by over 100 K. Near or below the simulated amounts of Si*, DFT's layers rebuild the face or react, so their saturation is unsure, and a real face may go on reacting.", "rev-vdW-DF2": 0.0, "r²SCAN+rVV10": 0.0, "optB88-vdW": 0.0, "RPBE": 0.0}, {"member": "Ru(acac)3", "note": "In the model all sites are alike, and each fragment and top has the best place that was found, so on this face every site can act as the step's edge, and the terraces have no paths of their own. As the precursor lands, a ligand already lets go of much of its hold on the metal, so its binding includes that, and its first barriers aren't those of the whole molecule. Whether a search finds such a form is partly chance, and can make similar precursors' binding differ by over 2 eV. The precursor's carbon has no sink in the model's main runs, so any that stays shuts the face, and limits the growth by assumption. A lack of deposition by the precursor alone, or a window's upper end, is therefore no sign that it's stable. In the other limit, if its carbon can also become graphite with no barrier, which may be too easy, the precursor alone first goes on depositing at 250 °C in rev-vdW-DF2. Only bare C atoms and chains become graphite, so any other fragments can jam the face, and delay that by over 100 K. Near or below the simulated amounts of Si*, DFT's layers rebuild the face or react, so their saturation is unsure, and a real face may go on reacting.", "rev-vdW-DF2": 0.0, "r²SCAN+rVV10": 0.0, "optB88-vdW": 0.0, "RPBE": 0.0}, {"member": "RuO4", "note": "In the model all sites are alike, and each fragment and top has the best place that was found, so on this face every site can act as the step's edge, and the terraces have no paths of their own. RuO3 or SiO leaves as fast as its vapour pressure in the model allows at 425 to 650 °C in rev-vdW-DF2; 625 to 650 °C in r²SCAN+rVV10; 450 to 650 °C in optB88-vdW; 425 to 550 °C in RPBE. That rate is an upper bound, and the pressure can be several powers of ten off, so any etching, onset or end of growth there is unsure. Up to 400 °C the film is etched as RuO3 in only some functionals (225 to 400 °C in RPBE), so that may be their error. At 225 °C that gas's vapour pressure is about 1e-12 Pa in rev-vdW-DF2, 1e-19 Pa in r²SCAN+rVV10, 1e-13 Pa in optB88-vdW and 1e2 Pa in RPBE. In rev-vdW-DF2 at 50 to 625 °C the cycles leave over 1.5 units of adsorbed oxide on each nm². It's crowded by its footprint, a rough rule on which the growth can depend strongly. Near or below the simulated amounts of Si*, DFT's layers rebuild the face or react, so their saturation is unsure, and a real face may go on reacting.", "rev-vdW-DF2": 0.0, "r²SCAN+rVV10": 0.0, "optB88-vdW": 0.0, "RPBE": 0.0}], "agreement": {"margin": 25.0, "all methods but RPBE": {"on_each_member's_sign": {"agree": 0, "disagree": 0, "too_close_to_tell": 4}, "on_each_pair's_order": {"agree": 0, "disagree": 0, "too_close_to_tell": 6}}, "all methods": {"on_each_member's_sign": {"agree": 0, "disagree": 0, "too_close_to_tell": 4}, "on_each_pair's_order": {"agree": 0, "disagree": 0, "too_close_to_tell": 6}}, "r²SCAN+rVV10 against rev-vdW-DF2": {"on_each_member's_sign": {"agree": 0, "disagree": 0, "too_close_to_tell": 4}, "on_each_pair's_order": {"agree": 0, "disagree": 0, "too_close_to_tell": 6}, "mean_difference": 0.0, "mean_absolute_difference_as_percent_of_the_mean_size": null, "mean_absolute_difference_in_changes_between_members_as_percent_of_their_mean_size": null}, "optB88-vdW against rev-vdW-DF2": {"on_each_member's_sign": {"agree": 0, "disagree": 0, "too_close_to_tell": 4}, "on_each_pair's_order": {"agree": 0, "disagree": 0, "too_close_to_tell": 6}, "mean_difference": 0.0, "mean_absolute_difference_as_percent_of_the_mean_size": null, "mean_absolute_difference_in_changes_between_members_as_percent_of_their_mean_size": null}, "RPBE against rev-vdW-DF2": {"on_each_member's_sign": {"agree": 0, "disagree": 0, "too_close_to_tell": 4}, "on_each_pair's_order": {"agree": 0, "disagree": 0, "too_close_to_tell": 6}, "mean_difference": 0.0, "mean_absolute_difference_as_percent_of_the_mean_size": null, "mean_absolute_difference_in_changes_between_members_as_percent_of_their_mean_size": null}}}]}